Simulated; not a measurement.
{"material": "Pm-3m LaAlO₃(110) on Fm-3m ZrO₂(110)", "family": "junctions of semiconductors and insulators", "design": {"substrate": "ZrO2 Fm-3m", "film": "LaAlO3 Pm-3m", "fit": 1}, "method": "One abrupt interface between two stoichiometric slabs in vacuum, at 0 K, with the film strained to the substrate. Indices are on the axes of each space group's standard setting. Each crystal was relaxed beforehand in r²SCAN+rVV10 in VASP. The learned potential PET-MAD ranked its faces and endings, and with D3 chose the arrangement, and but for magnetic metals and some other magnets set the film's thinning and inner displacements and each slab's far face, which DFT holds as they are. r²SCAN+rVV10 in our DFT code (PAW, 480 eV, dipole correction) relaxed up to 6 Å on each side of the interface, and the same atoms of each slab alone, for up to three pairs of endings. The values are those of the pair with the highest work of separation less the cost of its two cuts, which is the potential's less what the bare slabs gain in DFT. Band edges are those of the unstrained bulk crystals in HSE06, plus any spin–orbit shift from r²SCAN in VASP, lined up by the atoms' potentials in each slab's middle, and followed to the interface along any field there.", "check_against_measurements": {"summary": "The valence offsets were compared with published measurements on 103 pairs, whatever face was measured, and the conduction offsets on 40, many of them derived from measured gaps. They were 0.91 and 0.93 eV off (root mean square). Half of the valence offsets were within 0.38 eV, but 19 missed by over 1 eV, and the worst by 3.9 eV. Sorted afterwards, those with a face that is said to be made neutral by a partly filled plane, or with a warning of a field, did no better than predicting no change, and those with a gap of over 6 eV were about 1.2 eV off. The work and the dipole are unchecked. About a fifth of the library was added after this comparison: most of its magnets, ordered alloys and semimetals, every crystal of over 24 atoms, and those with Pr, Nd or a noble gas.", "properties": {"valence offset": {"bar": "missed, with a mean error in a change of 0.92 eV, against a bar of 0.35 and 1.76 for predicting no change", "least_change_taken_as_resolved": "0.95 eV"}, "conduction offset": {"bar": "missed, with a mean error in a change of 0.70 eV, against a bar of 0.35 and 1.42 for predicting no change", "least_change_taken_as_resolved": "0.95 eV"}}}, "known_limit": "Our DFT code often warns that a k-mesh, which is shifted off Γ, lacks the crystal's symmetry. For 107 bulk crystals with that warning, the HSE06 gaps were within 0.1 eV of VASP's. Its effect on the slabs is untested.", "warnings": ["Nothing tests how far the two crystals would react in time, or whether this interface could be grown. Other faces, endings or oxygen contents can give very different values."], "caution": "Some of these results are doubtful; see the notes after them.", "substrate": {"formula": "ZrO2", "space_group": "Fm-3m", "lattice_lengths_A": [5.081, 5.081, 5.081], "face": "(110)", "cells_in_the_ending": 1, "outer_planes_before_relaxing": "ZrO₂, ZrO₂ at 1.8 Å", "on_the_relaxed_bare_face": "each element's outermost atom lies at a depth of 0.0 Å for O and 0.3 Å for Zr", "hse06_gap_eV": 5.0, "r2scan_rvv10_gap_without_spin_orbit_coupling_eV": 3.89, "spin_orbit_coupling_included": true, "bare_ionisation_energy_eV": 6.52, "bare_electron_affinity_eV": 1.53}, "film": {"formula": "LaAlO3", "space_group": "Pm-3m", "lattice_lengths_A": [3.775, 3.775, 3.775], "face": "(110)", "cells_in_the_ending": 1, "outer_planes_before_relaxing": "O, LaAlO at 1.3 Å, O₂ at 2.7 Å (the cut goes through a plane of O₂, and leaves it partly filled, with O)", "on_the_relaxed_bare_face": "each element's outermost atom lies at a depth of 0.0 Å for O, 1.0 Å for La and 1.1 Å for Al", "note": "The lattice lengths are the unstrained crystal's, and the bare levels the strained film's.", "hse06_gap_eV": 4.87, "r2scan_rvv10_gap_without_spin_orbit_coupling_eV": 4.0, "spin_orbit_coupling_included": true, "bare_ionisation_energy_eV": 7.86, "bare_electron_affinity_eV": 2.99}, "fit": "1 cell of LaAlO₃(110) on 1 of ZrO₂(110), with [001] along [1-10], in 18.3 Å² and 68 atoms; the film is strained by −4.8% and −4.8% in the plane and +2.7% along its normal", "values": {"valence_offset_eV": -0.76, "conduction_offset_eV": -0.88, "work_of_separation_J_per_m2": 1.97, "shortest_distance_across_A": 2.1, "interface_dipole_eV": 0.58, "alignment": "staggered (type II), with the lower conduction edge in LaAlO₃ and the higher valence edge in ZrO₂"}, "standard_errors": {}, "definitions": {"valence_offset_eV": "The film's valence edge less the substrate's.", "conduction_offset_eV": "The film's conduction edge less the substrate's.", "work_of_separation_J_per_m2": "The energy to part the interface into two relaxed slabs, with the film still strained.", "shortest_distance_across_A": "The shortest distance between an atom of the substrate and one of the film.", "interface_dipole_eV": "How far joining raises the film's levels against the substrate's, from where a common vacuum level puts them."}, "search": ["the learned potential PET-MAD, with D3's dispersion, relaxed 32 placings, and has a work of separation of 2.13 J/m² for this one", "ZrO₂ ends, before relaxing and in one cell of its face, in ZrO₂, ZrO₂ at 1.8 Å", "LaAlO₃ ends, before relaxing and in one cell of its face, in O, LaAlO at 1.3 Å, O₂ at 2.7 Å (the cut goes through a plane of O₂, and leaves it partly filled, with O)"], "other_endings": [], "bonding": "shortest distance across 2.10 Å (O–Zr, the film's atom first); contacts within 1.17 times their covalent radii and 0.7 Å of both atoms' shortest: O–Zr 5.5 per nm² at 2.10 Å, La–O 5.5 per nm² at 2.55 Å", "structure": {"cell_A": [[3.593, 0.0, 0.0], [0.0, 5.081, 0.0], [0.0, 0.0, 51.84]], "symbols": "Zr O O Zr O O Zr O O Zr O O Zr O O Zr O O Zr O O Zr O O Zr O O Zr O O Zr O O O La Al O O O La Al O O O La Al O O O La Al O O O La Al O O O La Al O O O La Al O O", "substrate_atoms": 33, "positions_from_the_learned_potential_A": [[0.0, 5.08, 6.91], [1.8, 1.23, 6.65], [1.8, 3.86, 6.65], [1.8, 2.54, 8.3], [0.0, 3.8, 8.48], [0.0, 1.27, 8.48], [3.59, 0.0, 10.35], [1.8, 1.27, 10.28], [1.8, 3.82, 10.28], [1.8, 2.54, 12.06], [0.0, 3.81, 12.06], [0.0, 1.27, 12.06], [0.0, 0.0, 13.86], [1.8, 1.27, 13.86], [1.8, 3.81, 13.86], [1.8, 2.54, 15.66], [0.0, 3.81, 15.66], [0.0, 1.27, 15.66], [0.0, 0.0, 17.45], [1.8, 1.27, 17.45], [1.8, 3.81, 17.45], [1.8, 2.54, 19.25], [0.0, 3.81, 19.25], [0.0, 1.27, 19.25], [3.59, 5.06, 20.98], [1.8, 1.07, 21.03], [1.8, 3.62, 21.06], [1.8, 2.58, 22.99], [0.0, 3.95, 22.85], [3.59, 1.46, 22.8], [3.59, 0.09, 24.44], [1.79, 1.15, 24.55], [1.8, 3.72, 24.82], [3.59, 4.78, 45.19], [1.8, 3.86, 44.16], [0.0, 1.15, 44.08], [1.8, 1.47, 44.36], [0.0, 2.55, 42.8], [0.0, 0.07, 42.63], [1.79, 1.29, 41.31], [0.0, 3.81, 41.37], [1.8, 3.81, 41.35], [0.0, 5.07, 39.96], [0.0, 2.53, 40.0], [1.8, 3.82, 38.62], [0.0, 1.28, 38.62], [1.8, 1.28, 38.62], [0.0, 2.55, 37.25], [0.0, 0.01, 37.25], [1.8, 1.28, 35.87], [0.0, 3.82, 35.87], [1.8, 3.82, 35.87], [0.0, 0.01, 34.5], [0.0, 2.55, 34.5], [1.8, 3.82, 33.13], [0.0, 1.28, 33.13], [1.8, 1.28, 33.13], [0.0, 2.52, 31.74], [0.0, 5.06, 31.81], [1.8, 1.29, 30.45], [0.0, 3.82, 30.37], [1.8, 3.8, 30.45], [0.0, 0.09, 29.17], [0.0, 2.65, 28.89], [1.8, 3.8, 27.35], [0.0, 1.2, 27.82], [1.8, 1.42, 27.57], [0.0, 5.0, 26.53]], "relaxed_positions_A": [[0.0, 5.08, 6.91], [1.8, 1.23, 6.65], [1.8, 3.86, 6.65], [1.8, 2.54, 8.3], [0.0, 3.8, 8.48], [0.0, 1.27, 8.48], [3.59, 0.0, 10.35], [1.8, 1.27, 10.28], [1.8, 3.82, 10.28], [1.8, 2.54, 12.06], [0.0, 3.81, 12.06], [0.0, 1.27, 12.06], [0.0, 0.0, 13.86], [1.8, 1.27, 13.86], [1.8, 3.81, 13.86], [1.8, 2.54, 15.66], [0.0, 3.81, 15.66], [0.0, 1.27, 15.66], [0.0, 0.0, 17.45], [1.8, 1.27, 17.45], [1.8, 3.81, 17.45], [1.8, 2.54, 19.25], [0.0, 3.81, 19.25], [0.0, 1.27, 19.25], [3.59, 5.05, 20.99], [1.8, 1.06, 21.02], [1.8, 3.6, 21.07], [1.8, 2.57, 22.99], [0.0, 3.93, 22.86], [3.59, 1.44, 22.8], [3.59, 0.08, 24.45], [1.8, 1.14, 24.55], [1.8, 3.71, 24.83], [3.59, 4.81, 45.24], [1.8, 3.9, 44.21], [0.0, 1.18, 44.12], [1.8, 1.51, 44.41], [0.0, 2.58, 42.84], [0.0, 0.11, 42.68], [1.79, 1.32, 41.36], [0.0, 3.84, 41.42], [1.8, 3.84, 41.4], [0.0, 5.1, 40.0], [0.0, 2.57, 40.05], [1.8, 3.85, 38.66], [0.0, 1.31, 38.66], [1.8, 1.31, 38.66], [0.0, 2.58, 37.29], [0.0, 0.04, 37.29], [1.8, 1.31, 35.92], [0.0, 3.85, 35.92], [1.8, 3.85, 35.92], [0.0, 0.04, 34.55], [0.0, 2.58, 34.55], [1.8, 3.85, 33.18], [0.0, 1.31, 33.18], [1.8, 1.31, 33.18], [0.0, 2.55, 31.77], [0.0, 5.1, 31.84], [1.8, 1.32, 30.48], [0.0, 3.85, 30.4], [1.8, 3.83, 30.46], [0.0, 0.12, 29.18], [0.0, 2.68, 28.91], [1.8, 3.84, 27.38], [0.0, 1.23, 27.83], [1.8, 1.47, 27.58], [0.0, 5.03, 26.55]], "largest_force_eV_per_A": 0.012}, "notes_on_the_results": {"warnings": ["In the slab of LaAlO₃, the elements' potentials have shifted from the bulk's by amounts that differ by 0.56 eV, and their mean places its edges.", "LaAlO₃'s bare levels, and so the dipole, are those of its partly filled plane, and may be far from a real surface's. So may the line-up, where the crystals hardly bond."]}, "run_times": ["structure search with the learned potential PET-MAD and D3 (68 atoms): 249 s on 16 vCPUs (AMD EPYC).", "r²SCAN+rVV10 potentials and edges of a bulk crystal in our DFT code, 2 runs (3 to 5 atoms): 3 to 4 s each on 16 vCPUs (AMD EPYC).", "HSE06 band edges of a bulk crystal in our DFT code, 2 runs (3 to 5 atoms): 5 to 7 s each on 16 vCPUs (AMD EPYC, Intel Xeon).", "r²SCAN+rVV10 relaxation of a slab in our DFT code, 3 runs (33 to 68 atoms): 25 to 174 s each on 16 vCPUs (AMD EPYC).", "r²SCAN+rVV10 single point of a slab in our DFT code, 3 runs (33 to 68 atoms): 17 to 47 s each on 16 vCPUs (AMD EPYC)."]}